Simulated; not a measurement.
{"property": "the segregation of a surface solute to a step, and its effect on the step's energy", "crystal": "fcc Co", "terrace": "(111)", "step": "the B step (close-packed, with a triangular microfacet)", "guest": "Cu", "series": ["Solutes at the B step (close-packed, with a triangular microfacet) on fcc Co(111), by the guest", "Cu as a solute at steps, by the surface and its step"], "method": "Plane-wave PAW DFT in VASP 6.6.1, in r²SCAN+rVV10, PBEsol and RPBE, with the datasets Co and Cu (made for PBE), a cutoff of 400 eV and 0.3 eV of first-order Methfessel–Paxton smearing, from which the energies are extrapolated to none. In rVV10, b is 11.95. PBEsol relaxed the atoms, keeping their symmetry, until no force passed 0.020 eV/Å, with rough real-space projectors and 12 k-points in the whole zone. Each method's energy is a single point on that structure, stretched to the method's own bulk lattice, on 20 k-points in PBEsol and as dense a mesh in the others. The host began ferromagnetic, with collinear spins. The guest began with no moment. The guest's moment is that within its PAW sphere, and is positive along the magnetisation. There is no spin–orbit, zero-point or thermal term. No reconstruction was tried, though some real faces and edges have one. The slab is a (332) vicinal face of 81 atoms, about 5 layers thick with its lowest 39 atoms held, whose terraces are 11.3 Å wide. It has one guest in each 7.3 Å along the steps. All sites share that cell and k-mesh, and the single points have a dipole correction.", "definitions": "The guest took the place of one Co atom in the top layer: in the terrace's middle, in the step's edge, or in its foot, which is the lower terrace's first bare row. It was also added against the step, where the next row would begin, and in each sort of hollow in the terrace's middle. Those slabs have one more Co atom, which is counted at the bulk metal's energy, as if it came from a kink. Deeper sites, kinks and pairs of guests weren't tried, and any of them may lie lower. The binding is the lowest energy in the terrace's middle less the lowest at the step, so a positive one means that the guest gathers at steps. The ratio of occupancies is the Boltzmann factor of that alone, for dilute guests in equilibrium. The change in the step's energy is for moving one guest from the terraces to each 7.3 Å of step. Distances are PBEsol's, with the edge and the terrace's plane taken at the unrelaxed sites, and neighbours' coordinates are along the step, across it towards the lower terrace, and up from the terrace. A change in the work function is from the clean slab's, is converged only to about 0.04 eV, and is left out where a run's density hadn't settled enough for that.", "known_errors": "This method missed our check against 30 observations of whether a guest gathers at steps, which asked it to beat always guessing steps. The sign of r²SCAN+rVV10's binding was right in 27 of the 29 that it was run on, and PBEsol's and RPBE's in 28 of 30, exactly as many as by that guess. Every wrong sign was that of a binding within about 0.06 eV of zero, and r²SCAN+rVV10's for Fe in Pt compared unlike magnetic states. The test is weak: only two of the observed guests stay on terraces, several were seen as rows and not as single atoms, and it doesn't test the binding's size. Those counts are for our usual k-mesh. On a denser one, r²SCAN+rVV10's binding of S on Cu(100) goes from just under zero to 0.02 eV, which makes that sign wrong too. The cell's size is the largest numerical error that we found. In PBEsol tests of guests on Cu, Mo and Ru, terraces about 1.5 times as wide moved the binding by 0.01 to 0.12 eV, which is 5 to 40% of those over 0.1 eV. From five to seven layers, that of Cu in Mo ranged from 0.30 to 0.35 eV. From five to eight, that of In in Cu fell from 0.13 to 0.09 eV, though on a denser k-mesh only from 0.11 to 0.10. Denser meshes moved four guests' bindings by at most 0.02 eV (17%), but that of S on a thinner slab of Cu(100) from 0.03 to 0.06 eV. For 40 guests on Cu and Ag that we chose for their sensitivity to the mesh, one 1.4 times as dense each way as our usual one moved the bindings by a median of 0.03 eV and by at most 0.05 eV, and those over 0.1 eV by 4 to 30%. On Al, a mesh 1.7 times as dense each way as our usual one moved them by up to 0.05 eV, which took that of Ag from 0.25 to 0.20 eV (20%). Relaxing in each method moved those of In and O on Cu, which have no spin, by under 0.01 eV (5%). In r²SCAN+rVV10 it lowered that of Mo in Cu, whose moment differs between methods, by 0.03 eV (19%). Randomly moved starts found no lower site in four cases. For cobalt, r²SCAN+rVV10 may be unreliable. Unlike PBEsol, RPBE and the LDA, it puts the fcc crystal below the hcp one in our runs, and its energies of steps on fcc Co(100) are 53 to 71% above PBEsol's.", "binding_to_the_step_eV": {"r²SCAN+rVV10": 0.34, "PBEsol": 0.24, "RPBE": 0.25}, "agreement": "The methods agree on its sign, and their range is 33% of their mean.", "energies_relative_to_that_in_the_terrace_eV": {"in the edge": {"r²SCAN+rVV10": -0.34, "PBEsol": -0.24, "RPBE": -0.25}, "in the foot": {"r²SCAN+rVV10": 0.2, "PBEsol": 0.25, "RPBE": 0.23}, "added against the step": {"r²SCAN+rVV10": 0.0, "PBEsol": 0.04, "RPBE": -0.04}, "added on the terrace": {"r²SCAN+rVV10": 0.53, "PBEsol": 0.62, "RPBE": 0.37}}, "lowest_at_the_step": {"r²SCAN+rVV10": "in the edge", "PBEsol": "in the edge", "RPBE": "in the edge"}, "check_of_the_k_mesh": "On the relaxations' mesh, which is about 1.5 times as coarse each way, PBEsol's binding changes by +4 meV (2%), and its energies relative to the terrace by up to 14 meV. The values' own mesh usually errs by much less.", "log10_of_the_ratio_of_the_best_step_site's_occupancy_to_the_best_terrace_site's": {"25 °C": {"r²SCAN+rVV10": 5.7, "PBEsol": 4.1, "RPBE": 4.3}, "200 °C": {"r²SCAN+rVV10": 3.6, "PBEsol": 2.6, "RPBE": 2.7}, "400 °C": {"r²SCAN+rVV10": 2.5, "PBEsol": 1.8, "RPBE": 1.9}}, "change_in_the_step's_energy_at_this_coverage_meV_per_ang": {"r²SCAN+rVV10": -45, "PBEsol": -33, "RPBE": -33}, "clean_step_energy_from_thicker_slabs_meV_per_ang": {"r²SCAN+rVV10": 178, "PBEsol": 191, "RPBE": 150}, "sites": [{"site": 1, "place": "in the terrace", "nearest_atoms": "6 Co of the terrace at 2.45 to 2.46 Å and 3 Co beneath the surface at 2.51 to 2.53 Å", "above_the_terrace's_plane_ang": 0.11, "energy_relative_to_that_in_the_terrace_eV": {"r²SCAN+rVV10": 0.0, "PBEsol": 0.0, "RPBE": 0.0}, "moment_muB": {"r²SCAN+rVV10": 0.0, "PBEsol": 0.1, "RPBE": 0.1}, "neighbours_from_the_guest_ang": ["Co 1.24 2.11 -0.15", "Co -1.24 2.11 -0.15", "Co 1.23 -2.13 -0.13", "Co -1.23 -2.13 -0.13", "Co 2.46 0.00 -0.15", "Co -2.46 0.00 -0.15", "Co 0.00 -1.41 -2.08", "Co 1.23 0.71 -2.10", "Co -1.23 0.71 -2.10"]}, {"site": 2, "place": "in the edge", "nearest_atoms": "1 Co beneath the surface at 2.45 Å, 2 Co of the foot at 2.45 Å, 2 Co of the terrace at 2.47 Å and 2 Co of the edge at 2.48 Å", "beyond_the_edge_ang": 0.0, "above_the_edge_ang": 0.02, "energy_relative_to_that_in_the_terrace_eV": {"r²SCAN+rVV10": -0.34, "PBEsol": -0.24, "RPBE": -0.25}, "moment_muB": {"r²SCAN+rVV10": 0.0, "PBEsol": 0.1, "RPBE": 0.1}, "neighbours_from_the_guest_ang": ["Co 0.00 -1.41 -2.00", "Co -1.23 0.75 -1.99", "Co 1.23 0.75 -1.99", "Co -1.22 -2.15 -0.06", "Co 1.22 -2.15 -0.06", "Co 2.47 -0.09 -0.12", "Co -2.47 -0.09 -0.12"]}, {"site": 3, "place": "in the foot", "nearest_atoms": "2 Co of the edge at 2.41 Å, 2 Co of the terrace at 2.44 Å, 2 Co of the foot at 2.46 Å and 5 Co beneath the surface at 2.48 to 2.54 Å", "beyond_the_edge_ang": 0.77, "above_the_edge_ang": -1.95, "energy_relative_to_that_in_the_terrace_eV": {"r²SCAN+rVV10": 0.2, "PBEsol": 0.25, "RPBE": 0.23}, "moment_muB": {"r²SCAN+rVV10": 0.0, "PBEsol": 0.1, "RPBE": 0.1}, "neighbours_from_the_guest_ang": ["Co 1.25 -0.87 1.87", "Co -1.25 -0.87 1.87", "Co 1.24 2.10 -0.07", "Co -1.24 2.10 -0.07", "Co 2.46 -0.01 0.01", "Co -2.46 -0.01 0.01", "Co 1.23 0.67 -2.05", "Co -1.23 0.67 -2.05", "Co 1.23 -2.19 -0.04", "Co -1.23 -2.19 -0.04", "Co 0.00 -1.47 -2.07"]}, {"site": 4, "place": "added against the step", "nearest_atoms": "1 Co of the foot at 2.38 Å, 2 Co of the terrace at 2.44 Å and 2 Co of the edge at 2.49 Å", "beyond_the_edge_ang": 2.1, "above_the_edge_ang": -0.06, "energy_relative_to_that_in_the_terrace_eV": {"r²SCAN+rVV10": 0.0, "PBEsol": 0.04, "RPBE": -0.04}, "moment_muB": {"r²SCAN+rVV10": 0.0, "PBEsol": 0.1, "RPBE": 0.1}, "neighbours_from_the_guest_ang": ["Co 0.00 -1.38 -1.94", "Co -1.24 0.76 -1.96", "Co 1.24 0.76 -1.96", "Co -1.23 -2.16 -0.02", "Co 1.23 -2.16 -0.02"]}, {"site": 5, "place": "added on the terrace, in an hcp hollow", "nearest_atoms": "3 Co of the terrace at 2.35 to 2.36 Å", "above_the_terrace's_plane_ang": 1.83, "energy_relative_to_that_in_the_terrace_eV": {"r²SCAN+rVV10": 0.53, "PBEsol": 0.62, "RPBE": 0.37}, "moment_muB": {"r²SCAN+rVV10": 0.1, "PBEsol": 0.1, "RPBE": 0.1}, "neighbours_from_the_guest_ang": ["Co -1.25 -0.70 -1.87", "Co 1.25 -0.70 -1.87", "Co 0.00 1.44 -1.86"]}, {"site": 6, "place": "added on the terrace, in an fcc hollow", "nearest_atoms": "3 Co of the terrace at 2.36 to 2.37 Å", "above_the_terrace's_plane_ang": 1.84, "energy_above_this_place's_lowest_in_the_relaxations_eV": {"PBEsol": 0.03}, "moment_muB": {"PBEsol": 0.1}}], "clean_slab_in_PBEsol": {"work_function_eV": 4.91, "atom_of_the_terrace": {"neighbours_within_2.9_ang": 9, "filled_d_states'_centre_relative_to_the_Fermi_level_eV": -2.08}, "atom_of_the_foot": {"neighbours_within_2.9_ang": 11, "filled_d_states'_centre_relative_to_the_Fermi_level_eV": -2.21}, "atom_of_the_edge": {"neighbours_within_2.9_ang": 7, "filled_d_states'_centre_relative_to_the_Fermi_level_eV": -2.0}}, "bulk_lattices_ang": {"r²SCAN+rVV10": {"a": 3.503}, "PBEsol": {"a": 3.462}, "RPBE": {"a": 3.552}}, "bulk_moments_muB": {"r²SCAN+rVV10": 1.88, "PBEsol": 1.62, "RPBE": 1.7}, "run_times": ["r²SCAN+rVV10 fit of a bulk lattice, in VASP (1 atoms): 258 s on 16 vCPUs (AMD EPYC).", "PBEsol fit of a bulk lattice, in VASP (1 atoms): 46 s on 16 vCPUs (Intel Xeon).", "RPBE fit of a bulk lattice, in VASP (1 atoms): 104 s on 16 vCPUs (AMD EPYC).", "PBEsol relaxation of a slab, in VASP, which ended unfinished, 2 runs (27 atoms): 2,250 to 3,512 s each on 16 vCPUs (AMD EPYC).", "PBEsol relaxation of a slab, in VASP (27 atoms): 654 s on 16 vCPUs (AMD EPYC).", "PBEsol relaxation of a slab, in VASP, 6 runs (81 to 82 atoms): 2,243 to 4,501 s each on 32 vCPUs (AMD EPYC).", "PBEsol single point of a slab, in VASP, 7 runs (81 to 82 atoms): 3,404 to 5,106 s each on 32 vCPUs (AMD EPYC, Intel Xeon).", "r²SCAN+rVV10 single point of a slab, in VASP, 5 runs (81 to 82 atoms): 6,016 to 8,676 s each on 32 vCPUs (AMD EPYC, Intel Xeon).", "RPBE single point of a slab, in VASP, 5 runs (81 to 82 atoms): 3,659 to 5,568 s each on 32 vCPUs (AMD EPYC, Intel Xeon)."]}